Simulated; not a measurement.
{"formula": "HfS2", "space_group": "P-3m1", "property": "orbital make-up of the electronic states", "method": {"name": "r²SCAN+rVV10, with Löwdin's projections of the states", "program": "our DFT code", "known_error": "In our tests on 61 crystals, our DFT code and VASP agreed within 0.05 eV on a centre and 1 point on a share nine times in ten, but another choice of orbitals often changes a share by 10 to 60% of itself, and typically moves a centre by 0.1 eV, or by 0.3 for an early metal's d and 0.7 for a metal's p."}, "notes": ["Our DFT code projects the states on free atoms' orbitals, made orthogonal by Löwdin's method, and our own script averages over energy, so counts and shares are approximate.", "A shell's centre is the mean energy of the middle 80% of its filled states, over all its element's atoms, and its marks are the means around their 10% and 90% points. Its count includes its share of the bonds, so a formally empty shell has one too.", "Energies are from the valence-band top, and states are counted down to −17 eV. A shell may have gaps between its marks, so its centre is a mean and needn't be a level. Weight in a distant band can pull a mark far out, and the centre too.", "The shares of the highest filled and the lowest empty state are means over any states that are degenerate with them. Those within 0.3 eV can differ, since a flatter band nearby can outweigh that state.", "The rest of the states lies in shells that aren't named, such as most elements' outer s, or in no orbital, as between the atoms. Most metals' empty p shells aren't projected on, so their neighbours' counts and shares take in part of that weight.", "These states are calculated without spin–orbit coupling, which would split Hf 5d.", "The remaining notes are on the crystal's structure and ground state.", "A crystal with this formula and space group has been made, but this one began from another, predicted structure, and needn't have the same arrangement of atoms.", "The gap in r²SCAN+rVV10 is typically 20 to 30% too narrow, by our tests."], "caution": "The crystal's structure or ground state is in some doubt; see the notes after the results.", "values": {"filled_shells": {"Hf 5d": {"electrons_per_atom": 2.6, "centre_eV": null, "lower_mark_eV": null, "upper_mark_eV": -1.8}, "S 3p": {"electrons_per_atom": 4.6, "centre_eV": -2.51, "lower_mark_eV": -4.2, "upper_mark_eV": -0.9}}, "shares_within_0.3_eV_of_the_valence_band_top_percent": {"S 3p": 96, "Hf 5d": 2, "the rest": 2}, "shares_within_0.3_eV_of_the_conduction_band_bottom_percent": {"Hf 5d": 72, "S 3p": 19, "the rest": 9}, "shares_of_the_highest_filled_state_percent": {"S 3p": 98, "the rest": 2}, "shares_of_the_lowest_empty_state_percent": {"Hf 5d": 74, "S 3p": 18, "the rest": 8}}, "structure": {"cell": {"a": 3.63, "c": 5.88}, "sites": [["Hf", "1a", 0, 0, 0], ["S", "2d", "1/3", "2/3", 0.2446]], "relaxed_in": "r²SCAN+rVV10", "starting_structure": "a guess, made by putting other elements into another crystal's structure, and relaxing or resizing it with learned potentials"}, "ground_state": {"method": "r²SCAN+rVV10", "program": "our DFT code", "energy_above_hull_meV_per_atom": 0, "magnetic_order": "none"}, "notes_on_the_results": {"notes": ["Part of Hf 5d lies far down, among the s bands, which pull its lower mark down to −11.8 eV, and can pull its centre too, which comes out at −3.93 eV, so neither is given as a value.", "The remaining notes are on the crystal's structure and ground state.", "The crystal's relaxation began in space group P-3m1 with 9 atoms in the primitive cell, and ended within 0.03 Å of a smaller cell in that group.", "Only estimates put some other structures of this formula higher, so one may still be lower. They rest on stored DFT results in our DFT code's r²SCAN, shifted by a fit to the scale of our DFT code's r²SCAN+rVV10. Only the shift depends on structures that a learned potential relaxed."]}, "run_times": {"this_property": ["Our DFT code, r²SCAN+rVV10 single point with density of states (3 atoms, 320 k-points, 3,240-point k-mesh for the density of states): 11 s on 4 vCPUs (AMD EPYC)."]}}